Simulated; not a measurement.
{"formula": "Sr4AlSn3", "space_group": "Pmm2", "property": "plasma frequency and Fermi velocity", "method": {"name": "r²SCAN", "program": "The DFT code and BoltzTraP2 26.3.1", "known_error": "In our tests on 28 metals, its plasma frequencies missed the measured ones by 13% in the median and were mostly too high, most of all in the magnets Fe and FeSn, at 1.7 and 2.6 times the measured."}, "notes": ["BoltzTraP2 interpolated the bands from 891 irreducible k-points. The sums over the Fermi surface are at 300 K, without spin–orbit coupling. The plasma frequency is Drude's, unscreened. All electrons are taken to have one mean free path λ, which isn't calculated. Correlations that make electrons heavier are left out."], "values": {"plasma_frequency_eV": 2.06, "rms_fermi_velocity_1e5_m_per_s": 4.47, "resistivity_times_mean_free_path_1e-16_ohm_m2": 56.3, "lowest_plasma_frequency_eV": 0.55, "highest_plasma_frequency_eV": 3.01, "resistivity_times_mean_free_path_along_best_axis_1e-16_ohm_m2": 27.9, "resistivity_times_mean_free_path_along_worst_axis_1e-16_ohm_m2": 473}, "structure": {"cell": {"a": 4.545, "b": 5.03, "c": 12.088}, "sites": [["Sr", "1a", 0, 0, 0], ["Sr", "1b", 0, 0.5, 0.4963], ["Sr", "1c", 0.5, 0, 0.7232], ["Sr", "1d", 0.5, 0.5, 0.2253], ["Al", "1a", 0, 0, 0.2922], ["Sn", "1b", 0, 0.5, 0.7838], ["Sn", "1c", 0.5, 0, 0.4322], ["Sn", "1d", 0.5, 0.5, 0.9377]], "relaxed_in": "r²SCAN", "starting_structure": "a guess, made by putting other elements into a known structure and scaling its cell"}, "ground_state": {"method": "r²SCAN", "program": "dft", "energy_above_hull_meV_per_atom": 28, "magnetic_order": "none"}, "notes_on_the_results": {"notes": ["The plasma frequency is 3.01 eV along b, 1.82 along a and 0.55 along c, with a root mean square of 2.06. On their own k-mesh, these sums have 0.28 states per eV and atom at the Fermi level.", "The resistivity times λ is 27.9 × 10⁻¹⁶ Ω m² along b, 65.6 along a and 473 along c, with a harmonic mean of 56.3."]}, "run_times": {"this_property": ["r²SCAN single point with band energies (8 atoms, 168 k-points, bands at 64 k-points): 28 s on 4 vCPUs (AMD EPYC).", "r²SCAN single point with band energies, 6 runs (8 atoms, 168 k-points): from 12 s (bands at 360 k-points) to 34 s (bands at 891 k-points) on 16 vCPUs (AMD EPYC), summing to 2.0 min.", "BoltzTraP2, band interpolation and Boltzmann transport, 4 runs (8 atoms, 4 bands): from 3 s (64 irreducible k-points) to 6 s (891 irreducible k-points) on 4 vCPUs (AMD EPYC), summing to 17 s.", "Together these used 34 vCPU-minutes."]}}